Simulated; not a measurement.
{"formula": "La3Mg2SbO9", "space_group": "P2_1/c", "property": "orbital make-up of the electronic states", "method": {"name": "r²SCAN, with Löwdin's projections of the states", "program": "our DFT code", "known_error": "In our tests on 61 crystals, our DFT code and VASP agreed within 0.05 eV on a centre and 1 point on a share nine times in ten, but another choice of orbitals often changes a share by 10 to 60% of itself, and typically moves a centre by 0.1 eV, or by 0.3 for an early metal's d and 0.7 for a metal's p."}, "notes": ["Our DFT code projects the states on free atoms' orbitals, made orthogonal by Löwdin's method, and our own script averages over energy, so counts and shares are approximate.", "A shell's centre is the mean energy of the middle 80% of its filled states, over all its element's atoms, and its marks are the means around their 10% and 90% points. Its count includes its share of the bonds, so a formally empty shell has one too.", "What a shell has below the lowest energy that is counted, as in the 2s bands of N, O and F, is left out, so its count can be short.", "Energies are from the valence-band top, and states are counted down to −12 eV, or −17 for Sb 5s. A shell may have gaps between its marks, so its centre is a mean and needn't be a level. Weight in a distant band can pull a mark far out, and the centre too.", "The shares of the highest filled and the lowest empty state are means over any states that are degenerate with them. Those within 0.3 eV can differ, since a flatter band nearby can outweigh that state.", "The rest of the states lies in shells that aren't named, such as most elements' outer s, or in no orbital, as between the atoms. At the lowest empty state it is so large that the named shells are a poor description. Most metals' empty p shells aren't projected on, so their neighbours' counts and shares take in part of that weight.", "The d shell of La is wide enough to take in part of the neighbours' states, so its weight in the filled states can be too high.", "The f shell of La is empty in the free atom, so its count is mixed in from other states, and its weight in the filled states depends much on the projection.", "r²SCAN puts the empty f levels of La too low, so their share of the lowest empty states can be too high.", "These states are calculated without spin–orbit coupling, which would split Sb 5p.", "The remaining notes are on the crystal's structure and ground state.", "The gap in r²SCAN is typically 20 to 30% too narrow, by our tests."], "values": {"filled_shells": {"La 5d": {"electrons_per_atom": 1.2, "centre_eV": -2.33, "lower_mark_eV": -4.2, "upper_mark_eV": -1.0}, "La 4f": {"electrons_per_atom": 0.2, "centre_eV": -1.46, "lower_mark_eV": -3.4, "upper_mark_eV": -0.4}, "Sb 5s": {"electrons_per_atom": 0.7, "centre_eV": -7.84, "lower_mark_eV": -8.7, "upper_mark_eV": -7.1}, "Sb 5p": {"electrons_per_atom": 1.0, "centre_eV": -4.69, "lower_mark_eV": -5.2, "upper_mark_eV": -3.3}, "O 2p": {"electrons_per_atom": 5.0, "centre_eV": -1.92, "lower_mark_eV": -4.3, "upper_mark_eV": -0.6}}, "shares_within_0.3_eV_of_the_valence_band_top_percent": {"O 2p": 91, "La 5d": 3, "La 4f": 2, "the rest": 4}, "shares_within_0.3_eV_of_the_conduction_band_bottom_percent": {"Sb 5s": 29, "O 2p": 25, "La 4f": 14, "La 5d": 5, "the rest": 28}, "shares_of_the_highest_filled_state_percent": {"O 2p": 93, "La 4f": 2, "La 5d": 2, "the rest": 3}, "shares_of_the_lowest_empty_state_percent": {"Sb 5s": 27, "O 2p": 25, "La 4f": 6, "La 5d": 2, "the rest": 40}}, "structure": {"cell": {"a": 7.983, "b": 5.673, "c": 18.61, "beta": 115.38}, "sites": [["La", "4e", 0.0823, 0.0304, 0.8413], ["La", "4e", 0.234, 0.545, 0.0046], ["La", "4e", 0.3902, 0.0401, 0.1553], ["Mg", "2a", 0, 0, 0], ["Mg", "2b", 0.5, 0, 0], ["Mg", "4e", 0.1706, 0.5059, 0.1701], ["Sb", "4e", 0.3334, -0.0004, 0.3325], ["O", "4e", 0.1123, 0.2049, 0.5728], ["O", "4e", 0.1204, 0.019, 0.361], ["O", "4e", 0.1329, 0.7068, 0.5995], ["O", "4e", 0.1958, 0.2042, 0.239], ["O", "4e", 0.2181, 0.7169, 0.2675], ["O", "4e", 0.2307, 0.5291, 0.4769], ["O", "4e", 0.4438, 0.2191, 0.9], ["O", "4e", 0.4568, 0.0168, 0.698], ["O", "4e", 0.4773, 0.704, 0.9254]], "relaxed_in": "r²SCAN", "starting_structure": "a guess, made by putting other elements into another crystal's structure, and relaxing or resizing it with learned potentials"}, "ground_state": {"method": "r²SCAN", "program": "our DFT code", "energy_above_hull_meV_per_atom": 0, "magnetic_order": "none"}, "run_times": {"this_property": ["Our DFT code, r²SCAN single point with density of states (60 atoms, 60 k-points, 280-point k-mesh for the density of states): 6.4 min on 16 vCPUs (Intel Xeon)."]}}